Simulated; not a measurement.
{"material": "Pnma PtSi(011) on P-3m1 La₂O₃(01-11)", "family": "metals on semiconductors and insulators", "design": {"substrate": "La2O3", "film": "PtSi", "fit": 1}, "method": "One abrupt interface between two stoichiometric slabs in vacuum, at 0 K, with the film strained to the substrate. Indices are on the axes of each space group's standard setting. Each crystal was relaxed beforehand in r²SCAN+rVV10 in VASP. The learned potential PET-MAD ranked its faces and endings, and with D3 chose the arrangement, and but for magnetic metals and some other magnets set the film's thinning and inner displacements and each slab's far face, which DFT holds as they are. r²SCAN+rVV10 in our DFT code (PAW, 480 eV, dipole correction) relaxed up to 6 Å on each side of the interface, and the same atoms of each slab alone, for up to three pairs of endings. The values are those of the pair with the highest work of separation less the cost of its two cuts, which is the potential's less what the bare slabs gain in DFT. Band edges are those of the unstrained bulk crystals in HSE06, plus any spin–orbit shift from r²SCAN in VASP, lined up by the atoms' potentials in each slab's middle, and followed to the interface along any field there.", "check_against_measurements": {"summary": "The barriers were compared with published measurements on 249 pairs, whatever face was measured and with a pair's two barriers related by its measured gap, and were 0.45 eV off for electrons and 0.53 for holes (root mean square), with the largest misses on wide gaps. Their differences between two substrates under one metal beat predicting none, though for electrons only narrowly without the gaps of over 5 eV, but those between two metals on one substrate didn't: they were 0.44 eV off against 0.38, though 70% of those measured at 0.2 eV or more had the right sign. The works were compared with those of 62 pairs, mostly from liquid drops on ceramics or glass and then raised by 28% (the median by which the solid metals' calculated surface energies exceed their liquids' measured surface tensions), and were 0.76 J/m² too high on average, most of all on nitrides, SiC and diamond, and their differences were worse than predicting none (1.04 against 0.54 J/m²). The dipole is unchecked. Where two metals' barriers were calculated to differ by 0.65 eV or more, the measured difference was typically a third of that, so a ranking of metals is the calculation's, and may not hold in real contacts. The 25 electron barriers that were calculated at 0.6 eV or less, with 1.5 eV or more for holes, were 0.5 eV too low on average. About a fifth of the library was added after this comparison: most of its magnets, ordered alloys and semimetals, every crystal of over 24 atoms, and those with Pr, Nd or a noble gas. Eleven electron barriers with those metals, seven of them Cr's, were then 0.77 eV off, or 0.43 without Cr on BN, which was 2.2 eV too low. Three more were stopped unfinished.", "properties": {"electron barrier": {"bar": "missed, with an error in a change of substrate of 0.63 eV, against a bar of 0.40 and 1.31 for predicting no change", "least_change_taken_as_resolved": "0.65 eV"}, "hole barrier": {"bar": "missed, with an error in a change of substrate of 0.80 eV, against a bar of 0.40 and 1.71 for predicting no change", "least_change_taken_as_resolved": "0.8 eV"}}, "failed": {"a barrier's change between two metals on one substrate": "an error of 0.44 eV, against a bar of 0.40 and 0.38 for predicting no change", "work of separation": "an error in a change of 1.04 J/m², against a bar of 0.45 and 0.54 for predicting no change"}}, "known_limit": "Against measurements of liquid metals on crystals with a gap, this method's works of separation did worse than predicting no change. They are those of ideal, clean faces, and can be many times the measured ones, above all on diamond, SiC and nitrides.", "warnings": ["Nothing tests how far the two crystals would react in time, or whether this interface could be grown. Other faces, endings or oxygen contents can give very different values."], "caution": "Some of these results are doubtful; see the notes after them.", "substrate": {"formula": "La2O3", "space_group": "P-3m1", "lattice_lengths_A": [3.924, 3.924, 6.077], "face": "(01-11)", "cells_in_the_ending": 1, "outer_planes_before_relaxing": "O, LaO at 0.8 Å, La at 1.2 Å, O at 1.9 Å", "on_the_relaxed_bare_face": "each element's outermost atom lies at a depth of 0.0 Å for O and 0.6 Å for La", "hse06_gap_eV": 5.27, "r2scan_rvv10_gap_without_spin_orbit_coupling_eV": 4.18, "spin_orbit_coupling_included": true, "bare_ionisation_energy_eV": 5.92, "bare_electron_affinity_eV": 0.65}, "film": {"formula": "PtSi", "space_group": "Pnma", "lattice_lengths_A": [5.611, 3.606, 5.932], "face": "(011)", "cells_in_the_ending": 1, "outer_planes_before_relaxing": "Si₂, Pt₂ at 0.9 Å, Pt₂ at 1.2 Å, Si₂ at 2.1 Å", "on_the_relaxed_bare_face": "each element's outermost atom lies at a depth of 0.0 Å for Si and 0.9 Å for Pt", "note": "The lattice lengths are the unstrained crystal's, and the bare levels the strained film's.", "bare_work_function_eV": 5.02}, "fit": "2 cells of PtSi(011) on 3 of La₂O₃(01-11), with [11-1] along [10-1-1], in 82.0 Å² and 169 atoms; the film is strained by +4.9% and +0.3% in the plane and −2.2% along its normal", "values": {"electron_barrier_eV": 2.0, "hole_barrier_eV": 3.27, "work_of_separation_J_per_m2": 1.76, "shortest_distance_across_A": 1.66, "interface_dipole_eV": 2.37}, "standard_errors": {}, "definitions": {"electron_barrier_eV": "The substrate's conduction edge less the Fermi level.", "hole_barrier_eV": "The Fermi level less the substrate's valence edge.", "work_of_separation_J_per_m2": "The energy to part the interface into two relaxed slabs, with the film still strained.", "shortest_distance_across_A": "The shortest distance between an atom of the substrate and one of the film.", "interface_dipole_eV": "How far joining raises the film's levels against the substrate's, from where a common vacuum level puts them."}, "search": ["the learned potential PET-MAD, with D3's dispersion, relaxed 32 placings, and has a work of separation of 1.86 J/m² for this one", "La₂O₃ ends, before relaxing and in one cell of its face, in O, LaO at 0.8 Å, La at 1.2 Å, O at 1.9 Å", "PtSi ends, before relaxing and in one cell of its face, in Si₂, Pt₂ at 0.9 Å, Pt₂ at 1.2 Å, Si₂ at 2.1 Å"], "other_endings": [], "bonding": "shortest distance across 1.66 Å (Si–O, the film's atom first); contacts within 1.17 times their covalent radii and 0.7 Å of both atoms' shortest: Si–O 3.7 per nm² at 1.66–1.68 Å, Si–La 2.4 per nm² at 3.00–3.18 Å, Pt–La 8.5 per nm² at 3.32–3.79 Å", "structure": {"cell_A": [[5.886, 6.963, 0.0], [-5.886, 6.963, 0.0], [0.0, 0.0, 44.8]], "symbols": "O La O La O O La O La O O La O La O O La O La O O La O La O O La O La O O La O La O O La O La O O La O La O O La O La O O La O La O O La O La O O La O La O O La O La O O La O La O O La O La O O La O La O O La O La O O La O La O O La O La O O La O La O Si Si Pt Pt Pt Pt Si Si Si Si Pt Pt Pt Pt Si Si Si Si Pt Pt Pt Pt Si Si Si Si Pt Pt Pt Pt Si Si Si Si Pt Pt Pt Pt Si Si Si Si Pt Pt Pt Pt Si Si Si Si Pt Pt Pt Pt Si Si Si Si Pt Pt Pt Pt Si Si", "substrate_atoms": 105, "positions_from_the_learned_potential_A": [[-0.0, 12.93, 6.59], [-3.93, 4.84, 7.18], [0.0, 9.79, 7.6], [1.96, 8.01, 7.74], [-0.0, 6.9, 8.38], [1.96, 11.31, 9.45], [-0.0, 10.14, 10.08], [1.96, 8.27, 10.28], [-3.92, 6.43, 10.67], [0.0, 12.28, 11.31], [0.0, 9.62, 12.4], [1.96, 8.49, 13.07], [-3.92, 6.63, 13.33], [0.0, 11.74, 13.59], [1.96, 10.62, 14.26], [1.96, 7.96, 15.37], [-3.92, 6.83, 16.04], [0.0, 11.94, 16.3], [1.96, 10.09, 16.56], [0.0, 8.96, 17.23], [-3.92, 6.3, 18.33], [0.0, 12.13, 19.0], [1.96, 10.28, 19.26], [-0.0, 8.43, 19.52], [1.96, 7.3, 20.19], [0.03, 11.63, 21.32], [1.99, 10.51, 22.07], [0.13, 8.72, 22.47], [0.0, 13.84, 22.45], [-4.02, 5.75, 23.37], [2.18, 10.12, 24.55], [0.09, 9.01, 24.97], [-1.97, 6.99, 24.95], [-3.65, 5.25, 25.64], [-0.12, 11.12, 26.11], [1.96, 5.97, 6.59], [3.92, 4.84, 7.18], [1.97, 2.83, 7.6], [-1.96, 8.01, 7.74], [-3.92, 6.9, 8.38], [-1.96, 11.31, 9.45], [1.96, 3.18, 10.08], [-1.96, 8.27, 10.28], [3.92, 6.43, 10.67], [1.96, 5.31, 11.31], [1.96, 2.65, 12.4], [-1.96, 8.49, 13.07], [3.92, 6.63, 13.33], [1.96, 4.78, 13.59], [-1.96, 10.62, 14.26], [-1.96, 7.96, 15.37], [3.92, 6.83, 16.04], [1.96, 4.98, 16.3], [-1.96, 10.09, 16.56], [-3.92, 8.96, 17.23], [3.92, 6.3, 18.33], [1.96, 5.17, 19.0], [-1.96, 10.28, 19.26], [-3.92, 8.43, 19.52], [-1.96, 7.3, 20.19], [1.99, 4.65, 21.33], [-1.93, 10.53, 22.0], [-3.77, 8.68, 22.24], [2.01, 6.83, 22.43], [4.03, 5.73, 23.26], [-1.87, 9.98, 24.32], [-3.89, 8.83, 24.85], [-5.33, 7.14, 26.03], [3.59, 5.11, 25.44], [1.65, 4.09, 25.02], [-1.96, 5.97, 6.59], [-0.0, 4.84, 7.18], [-1.96, 2.83, 7.6], [-0.0, 1.05, 7.74], [3.92, 6.9, 8.38], [0.0, 4.35, 9.45], [-1.96, 3.18, 10.08], [-0.0, 1.31, 10.28], [0.0, 6.43, 10.67], [-1.96, 5.31, 11.31], [-1.96, 2.65, 12.4], [0.0, 1.53, 13.07], [0.0, 6.63, 13.33], [-1.96, 4.78, 13.59], [0.0, 3.65, 14.26], [-0.0, 0.99, 15.37], [0.0, 6.83, 16.04], [-1.96, 4.98, 16.3], [-0.0, 3.12, 16.56], [3.92, 8.96, 17.23], [-0.0, 6.3, 18.33], [-1.96, 5.17, 19.0], [0.0, 3.32, 19.26], [3.92, 8.43, 19.52], [0.0, 0.34, 20.19], [-1.99, 4.68, 21.35], [0.0, 3.53, 22.02], [3.68, 8.68, 22.01], [-2.01, 6.8, 22.48], [-0.03, 5.63, 23.09], [-0.19, 1.98, 23.93], [3.89, 8.74, 25.28], [2.08, 7.16, 24.91], [0.07, 5.69, 25.38], [-1.37, 3.96, 26.21], [-3.46, 5.52, 38.2], [3.28, 9.01, 38.21], [-1.57, 6.93, 37.48], [1.39, 10.41, 37.49], [-1.63, 4.08, 37.22], [1.45, 7.56, 37.23], [0.28, 5.5, 36.61], [-0.47, 2.02, 36.62], [2.46, 10.83, 35.39], [-2.64, 7.35, 35.39], [-1.59, 5.28, 34.58], [1.42, 8.77, 34.58], [-1.47, 2.41, 34.39], [1.29, 5.89, 34.38], [0.36, 3.83, 33.52], [-0.54, 7.31, 33.52], [2.44, 9.09, 32.44], [-2.62, 5.61, 32.43], [-1.59, 3.53, 31.67], [-4.43, 7.0, 31.55], [-1.55, 7.61, 31.37], [1.36, 4.1, 31.33], [0.27, 2.04, 30.57], [-0.44, 5.54, 30.64], [-3.43, 7.52, 29.31], [-2.59, 3.93, 29.48], [-1.49, 8.9, 28.63], [-4.49, 5.39, 28.85], [-1.57, 6.07, 28.64], [1.29, 2.53, 28.45], [0.33, 7.5, 27.77], [-0.71, 3.87, 27.76], [2.43, 5.52, 38.2], [-2.61, 9.01, 38.21], [4.31, 6.93, 37.48], [1.39, 3.45, 37.49], [-1.63, 11.04, 37.22], [-4.44, 7.56, 37.23], [0.28, 12.47, 36.61], [-0.47, 8.98, 36.62], [2.46, 3.87, 35.39], [3.25, 7.35, 35.39], [4.29, 5.28, 34.58], [1.42, 1.8, 34.58], [-1.47, 9.37, 34.39], [-4.59, 5.89, 34.38], [0.36, 10.79, 33.52], [5.35, 7.31, 33.52], [-3.47, 9.06, 32.41], [3.26, 5.59, 32.43], [-1.67, 10.48, 31.56], [1.44, 7.0, 31.64], [4.33, 7.6, 31.38], [1.36, 11.07, 31.4], [0.26, 9.03, 30.6], [-0.5, 12.5, 30.61], [2.39, 7.37, 29.38], [3.19, 3.95, 29.29], [4.33, 8.77, 28.67], [1.25, 5.34, 28.58], [4.27, 6.02, 28.51], [1.45, 9.53, 28.57], [0.3, 0.35, 27.65], [-0.32, 10.98, 27.76]], "relaxed_positions_A": [[-0.0, 12.93, 6.59], [-3.93, 4.84, 7.18], [0.0, 9.79, 7.6], [1.96, 8.01, 7.74], [-0.0, 6.9, 8.38], [1.96, 11.31, 9.45], [-0.0, 10.14, 10.08], [1.96, 8.27, 10.28], [-3.92, 6.43, 10.67], [0.0, 12.28, 11.31], [0.0, 9.62, 12.4], [1.96, 8.49, 13.07], [-3.92, 6.63, 13.33], [0.0, 11.74, 13.59], [1.96, 10.62, 14.26], [1.96, 7.96, 15.37], [-3.92, 6.83, 16.04], [0.0, 11.94, 16.3], [1.96, 10.09, 16.56], [0.0, 8.96, 17.23], [-3.92, 6.3, 18.33], [0.0, 12.13, 19.0], [1.96, 10.28, 19.26], [0.0, 8.43, 19.52], [1.96, 7.3, 20.19], [0.03, 11.59, 21.3], [1.99, 10.48, 22.06], [0.12, 8.69, 22.43], [0.0, 13.83, 22.46], [-4.04, 5.7, 23.37], [2.17, 10.07, 24.54], [0.1, 8.95, 24.94], [-2.0, 6.92, 24.96], [-3.67, 5.21, 25.65], [-0.11, 11.05, 26.16], [1.96, 5.97, 6.59], [3.92, 4.84, 7.18], [1.97, 2.83, 7.6], [-1.96, 8.01, 7.74], [-3.92, 6.9, 8.38], [-1.96, 11.31, 9.45], [1.96, 3.18, 10.08], [-1.96, 8.27, 10.28], [3.92, 6.43, 10.67], [1.96, 5.31, 11.31], [1.96, 2.65, 12.4], [-1.96, 8.49, 13.07], [3.92, 6.63, 13.33], [1.96, 4.78, 13.59], [-1.96, 10.62, 14.26], [-1.96, 7.96, 15.37], [3.92, 6.83, 16.04], [1.96, 4.98, 16.3], [-1.96, 10.09, 16.56], [-3.92, 8.96, 17.23], [3.92, 6.3, 18.33], [1.96, 5.17, 19.0], [-1.96, 10.28, 19.26], [-3.92, 8.43, 19.52], [-1.96, 7.3, 20.19], [1.99, 4.61, 21.32], [-1.93, 10.49, 22.0], [-3.79, 8.64, 22.23], [2.03, 6.79, 22.45], [4.05, 5.68, 23.26], [-1.86, 9.91, 24.32], [-3.91, 8.81, 24.9], [-5.4, 7.09, 26.03], [3.62, 5.05, 25.43], [1.66, 4.08, 24.91], [-1.96, 5.97, 6.59], [-0.0, 4.84, 7.18], [-1.96, 2.83, 7.6], [-0.0, 1.05, 7.74], [3.92, 6.9, 8.38], [0.0, 4.35, 9.45], [-1.96, 3.18, 10.08], [-0.0, 1.31, 10.28], [0.0, 6.43, 10.67], [-1.96, 5.31, 11.31], [-1.96, 2.65, 12.4], [0.0, 1.53, 13.07], [0.0, 6.63, 13.33], [-1.96, 4.78, 13.59], [0.0, 3.65, 14.26], [0.0, 0.99, 15.37], [0.0, 6.83, 16.04], [-1.96, 4.98, 16.3], [0.0, 3.12, 16.56], [3.92, 8.96, 17.23], [0.0, 6.3, 18.33], [-1.96, 5.17, 19.0], [0.0, 3.32, 19.26], [3.92, 8.43, 19.52], [0.0, 0.34, 20.19], [-1.98, 4.64, 21.35], [0.01, 3.52, 22.07], [3.71, 8.63, 22.02], [-2.01, 6.77, 22.51], [-0.04, 5.64, 23.11], [-0.18, 1.97, 23.95], [3.88, 8.7, 25.29], [2.11, 7.11, 24.91], [0.09, 5.65, 25.42], [-1.42, 3.94, 26.25], [-3.46, 5.58, 38.3], [3.28, 9.06, 38.31], [-1.58, 6.98, 37.59], [1.38, 10.46, 37.59], [-1.64, 4.14, 37.33], [1.44, 7.62, 37.34], [0.28, 5.56, 36.72], [-0.47, 2.08, 36.73], [2.45, 10.89, 35.5], [-2.64, 7.41, 35.49], [-1.6, 5.34, 34.68], [1.41, 8.82, 34.68], [-1.48, 2.47, 34.49], [1.29, 5.95, 34.49], [0.35, 3.88, 33.63], [-0.55, 7.37, 33.63], [2.47, 9.08, 32.53], [-2.66, 5.6, 32.53], [-1.62, 3.54, 31.75], [-4.44, 7.01, 31.54], [-1.58, 7.6, 31.5], [1.31, 4.09, 31.42], [0.24, 2.06, 30.62], [-0.43, 5.59, 30.73], [-3.46, 7.52, 29.3], [-2.6, 3.89, 29.54], [-1.49, 8.9, 28.81], [-4.46, 5.38, 28.87], [-1.57, 6.03, 28.7], [1.21, 2.5, 28.46], [0.29, 7.5, 27.77], [-0.77, 3.85, 27.8], [2.42, 5.58, 38.3], [-2.61, 9.06, 38.31], [4.31, 6.98, 37.59], [1.38, 3.5, 37.59], [-1.64, 11.1, 37.33], [-4.44, 7.62, 37.34], [0.28, 12.52, 36.72], [-0.47, 9.04, 36.73], [2.45, 3.92, 35.5], [3.24, 7.41, 35.49], [4.29, 5.34, 34.68], [1.41, 1.86, 34.68], [-1.48, 9.43, 34.49], [-4.6, 5.95, 34.49], [0.35, 10.85, 33.63], [5.34, 7.37, 33.63], [-3.49, 9.05, 32.48], [3.27, 5.55, 32.49], [-1.73, 10.48, 31.48], [1.48, 7.01, 31.72], [4.38, 7.58, 31.44], [1.33, 11.05, 31.48], [0.24, 9.01, 30.71], [-0.49, 12.49, 30.64], [2.35, 7.31, 29.42], [3.12, 3.94, 29.24], [4.28, 8.75, 28.71], [1.17, 5.3, 28.65], [4.25, 6.0, 28.55], [1.43, 9.48, 28.69], [0.25, 0.3, 27.67], [-0.31, 10.96, 27.82]], "largest_force_eV_per_A": 0.073}, "notes_on_the_results": {"warnings": ["The joined cell has rearranged, moving an atom of O in La₂O₃ by 1.3 Å, and another search could end elsewhere."]}, "run_times": ["structure search with the learned potential PET-MAD and D3 (169 atoms): 261 s on 16 vCPUs (Intel Xeon).", "r²SCAN+rVV10 potentials and edges of a bulk crystal in our DFT code (5 atoms): 6 s on 16 vCPUs (AMD EPYC).", "HSE06 band edges of a bulk crystal in our DFT code (5 atoms): 7 s on 16 vCPUs (AMD EPYC).", "r²SCAN+rVV10 relaxation of a slab in our DFT code, 3 runs (64 to 169 atoms): 67 to 563 s each on 16 vCPUs (AMD EPYC, Intel Xeon).", "r²SCAN+rVV10 single point of a slab in our DFT code, 3 runs (64 to 169 atoms): 52 to 539 s each on 16 vCPUs (AMD EPYC)."]}